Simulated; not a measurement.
{"reaction": "RuO4 + SiH(OSiH3)3 → RuH(O)3(OSi(OSiH3)3)", "site": "SiH(OSiH3)3 stands for a hydride. The surface is silica.", "what": "Addition across Ru=O. It breaks Si–H, and makes Ru–H and Si–O.", "about": "In area-selective deposition, unwanted growth often starts at a few sites or flaws of the surface that should stay bare. This is one first reaction at such a site, of a precursor, a fragment of one, an inhibitor, a co-reactant or a by-product. The second reactant is a small molecule that stands for one site of a surface, and its other groups only cap the bonds that would go on into the solid. It's free in the gas, so it lacks the solid's stiffness, crowding and neighbouring sites, and a cap that bends round and binds can set a value or a trend. Each molecule is taken as a monomer, though some dimerise, as many of Al's do. The entropies and rates are those of two free molecules, so they don't give a chance of sticking to a surface. The reaction was listed by rule, so the same pair may react faster in another way, and its molecules may never have been made. A complex may be held by a cap, and needn't be the lowest. Formulas show which atoms were joined at the start, and no multiple bonds.", "method": {"program": "PySCF 2.15.1, in Gaussian basis sets with density fitting. Elements beyond Kr have scalar-relativistic core potentials, and lighter ones no relativity.", "search": "The learned potential OrbMol-v2 searched each molecule's shapes, conformers and spins. It sought the path from random guesses with the bonds half made, and by drawing the free molecules together, and followed each saddle down on both sides. Isomers of one complex are taken to interconvert freely.", "structures": "The lowest few forms of each molecule and the lowest path's saddles were relaxed in ωB97X-D3(BJ), in def2-TZVP with def2-SVP on C and H. So were that path's intermediates, and the reactants' complex and the deepest one where the potential binds them by over 34 kJ/mol, in one whole spin. That functional also gave the harmonic vibrations (by finite differences), the dipoles, the Mayer bond orders and the Hirshfeld charges, whose free atoms are spherical, spin-restricted Hartree–Fock ones.", "energies": "Single points on those structures in def2-TZVPD, with no counterpoise correction. ωB97M-V is the main method, and each molecule has the spin that is lowest in it. Open shells are unrestricted, and so is a singlet saddle, pair's complex or molecule with a partly filled d shell, where ωB97X-D3(BJ) finds that lower. Those states were tested for stability only in that functional, from which the others start. The d⁰ molecules of Cr, Ru and Os were tested too, unless a doubt says otherwise, but are taken as open shells only where all four functionals prefer that by 8 kJ/mol or more, since exact exchange favours it. Other singlet molecules are restricted and untested. r²SCAN has no exact exchange, and usually puts barriers too low. Spin–orbit coupling is left out, but for the levels of free O, OH and halogen atoms, which are from separate first-order PBE0 runs in our DFT code.", "thermal_terms": "Ideal gases at 1 bar, of rigid rotors with unscaled harmonic vibrations, each in one conformer. The entropy of modes under about 100 cm⁻¹ is damped by Grimme's formula. All the methods share these terms.", "rates": "Transition-state theory from the free reactants over each saddle, with Eckart's tunnelling. That is in series with their meeting, as hard spheres 5 Å across, and with the products' parting, by detailed balance with such a meeting (or for a single product, with its falling apart at kT/h). They're forward rates, in the limit of high pressure, with any complex in a steady state. An error of 10 kJ/mol changes one eightfold at 300 °C. The shared entropies' error can be tenfold too, and isn't in the spread."}, "known_errors": ["Against measurements on small molecules, ωB97M-V missed three of our five marks. Its reaction enthalpies are off by 7 kJ/mol on average (8%) in 27 cases with no transition metal, which passed, and by 20 (24%) in 14 with one, which missed. Its 16 rates of abstraction are off threefold on average, which passed. Its 12 other rates are off twentyfold, and their changes between like cases by 106%, which missed. The worst are its only two of transition metals: Ti(NMe2)4 with NH3 is ten million times too slow, for no known reason, and Fe(CO)4 with H2, which changes spin, 20,000 times too fast. Its 20 activation energies are off by 7 kJ/mol (42%), which missed. In that order CCSD(T), which lacks that Ti case, is off by 6%, 16%, elevenfold, eightfold and 21%. Four more cases have no calculated rate. Nearly all the rates are of silanes and germanes, and none is of Mo, W, Ru, Rh or Ir, nor of an exchange between centres, a silylation, an addition to an oxo or a transfer of O.", "In 47 random cases with a rate, most of them small, a separate search from other random starts gave one over ten times higher in 1 (2%), by 300,000 times, and over ten times lower in 2.", "DFT refines only the potential's lowest saddle for a stage, unless that fails. ", "No site's model was checked against a measurement on a surface. So a small difference between two sites may be chance."], "molecules": {"RuO4": {"spin": "singlet", "charges_e": ["Ru +1.07"], "dipole_D": 0.0, "symmetry_number": 12}, "SiH(OSiH3)3": {"spin": "singlet", "reacting_bonds": ["Si–H 1.47 Å, order 0.97"], "charges_e": ["Si +0.56"], "dipole_D": 0.9, "symmetry_number": 3}, "RuH(O)3(OSi(OSiH3)3)": {"spin": "singlet", "reacting_bonds": ["Ru–H 1.58 Å, order 0.83", "Si–O 1.63 Å, order 1.15"], "charges_e": ["Ru +0.96", "Si +0.58"], "dipole_D": 2.24, "symmetry_number": 1}}, "the_parted_bond_in_the_product": "Si–H 2.64 Å, order 0.00", "reaction_enthalpy_at_298_K_kJ_mol": {"ωB97M-V": -61.2, "PW6B95-D3(BJ)": -50.4, "PBE0-D3(BJ)": -48.5, "r²SCAN-D4": -37.5, "range": "23.7 kJ/mol, 48% of their mean size", "signs": "agree"}, "of_which_zero_point_kJ_mol": 3.1, "reaction_entropy_at_298_K_J_mol_K": -151.0, "ωB97M-V_reaction_free_energy_at_1_bar_kJ_mol": {"100 °C": -4.0, "200 °C": 12.2, "300 °C": 28.3, "400 °C": 44.3}, "paths": [{"whole_spin": "singlet", "tries": 324, "path": "The lowest found. A lower one may exist.", "stages": [{"saddle_between": "the reactants' complex and the product, by descents on the potential, whose saddle is like this one", "imaginary_mode_cm-1": "214i", "enthalpy_over_the_free_reactants_at_298_K_kJ_mol": {"ωB97M-V": 129.3, "PW6B95-D3(BJ)": 117.8, "PBE0-D3(BJ)": 116.4, "r²SCAN-D4": 108.5, "range": "20.8 kJ/mol, 18% of their mean size", "signs": "agree"}, "of_which_zero_point_kJ_mol": 5.1, "entropy_at_298_K_J_mol_K": -177.5, "parting": ["Si–H 1.62 Å, order 0.46"], "forming": ["Ru–H 1.86 Å, order 0.42", "Si–O 1.88 Å, order 0.63"], "other_bonds_between_the_two": ["Ru–Si 2.82 Å, order 0.21"], "charge_on_the_first_reactants_atoms_e": 0.1, "structure_Å": "Ru 0.00 0.00 0.00; O -0.94 0.52 1.41; O -0.82 -0.33 -1.40; O 1.44 0.76 -0.29; O 0.38 -1.47 0.66; Si -3.87 0.38 1.40; H -3.44 -0.78 0.57; H -5.31 0.62 1.18; H -3.61 0.09 2.83; O -3.07 1.73 0.91; Si -1.51 2.23 0.84; H -0.62 1.71 -0.41; O -0.75 2.87 2.13; Si -0.44 4.46 2.46; H -1.69 5.26 2.43; H 0.14 4.50 3.82; H 0.54 5.01 1.48; O -1.70 3.59 -0.10; Si -2.97 4.11 -1.00; H -4.11 4.49 -0.14; H -3.40 3.05 -1.95; H -2.51 5.30 -1.77"}]}], "rates": {"°C": [100, 200, 300, 400], "log10_rate_constant_cm3_per_molecule_and_s": {"ωB97M-V": [-33.8, -29.8, -27.1, -25.3], "PW6B95-D3(BJ)": [-32.2, -28.5, -26.1, -24.4], "PBE0-D3(BJ)": [-32.0, -28.4, -26.0, -24.3], "r²SCAN-D4": [-30.9, -27.5, -25.2, -23.6], "range": [2.9, 2.3, 1.9, 1.7]}, "ωB97M-V_log10_chance_per_collision": [-24.2, -20.2, -17.6, -15.8], "ωB97M-V_limited_at_300_°C_by": "a saddle", "ωB97M-V_tunnelling_factor_at_the_highest_saddle": [1.0, 1.0, 1.0, 1.0]}, "doubts": ["Some of these results are doubtful; see the notes after them."], "notes_on_the_results": {"doubts": ["In ωB97X-D3(BJ) RuH(O)3(OSi(OSiH3)3) has a singlet form at least 342 kJ/mol lower, in which a new H–O bond has formed, so it may not last."]}, "run_times": ["search over shapes, conformers and spins, with the learned potential OrbMol-v2, 3 runs (5 to 22 atoms): 20 to 163 s each on 4 vCPUs (AMD EPYC, Intel Xeon).", "ωB97X-D3(BJ) relaxations and vibrations, and single points in four functionals, in PySCF, 3 runs (5 to 17 atoms): 175 to 1,691 s each on 8 vCPUs (AMD EPYC).", "ωB97X-D3(BJ) relaxations and vibrations, and single points in four functionals, in PySCF, 2 runs (22 atoms): 2,452 to 4,628 s each on 32 vCPUs (AMD EPYC).", "search for a reaction's path, with the learned potential OrbMol-v2, 2 runs (22 atoms): 615 to 1,985 s each on 16 vCPUs (AMD EPYC, Intel Xeon).", "ωB97X-D3(BJ) saddle search and vibrations, and single points in four functionals, in PySCF (22 atoms): 2,185 s on 32 vCPUs (AMD EPYC)."]}